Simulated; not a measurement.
{"formula": "Ca3Cr2H12", "space_group": "P-3m1", "property": "Bader charges", "method": {"name": "r²SCAN, with Bader's analysis of the density", "program": "our DFT code", "known_error": "In our tests on over 100 crystals, our DFT code's and VASP's mean charges of an element differed by 0.01 e in the median, and by about 0.3 e at most, in perchlorates, where our DFT code's match a calculation with all the electrons."}, "notes": ["Sites are numbered by element in the order of the structure's list, and are given only where an element's atoms differ by 0.05 e or more.", "A Bader charge is not an oxidation state: in a salt it's usually smaller, and in an alloy it also counts how the atoms share the space.", "Our own script averages the atoms' charges, and gives any maximum of the density on a bond between two like atoms of a non-metal or metalloid to those atoms.", "The remaining notes are on the crystal's structure and ground state.", "r²SCAN can choose the wrong magnetic order, or give one to a crystal that really has none."], "caution": "The crystal's structure or ground state is in some doubt; see the notes after the results.", "values": {"mean_charges_e": {"Ca": 1.55, "Cr": 1.16, "H": -0.58}, "charges_of_unlike_sites_e": {"Ca1": 1.63, "Ca2": 1.5}, "mean_basin_volumes_Å3": {"Ca": 13.6, "Cr": 10.9, "H": 9.4}}, "structure": {"cell": {"a": 4.93, "c": 8.344}, "sites": [["Ca", "1a", 0, 0, 0], ["Ca", "2d", "1/3", "2/3", 0.3666], ["Cr", "2d", "1/3", "2/3", 0.7523], ["H", "6i", 0.1787, 0.8213, 0.6236], ["H", "6i", 0.5015, 0.4985, 0.8605]], "relaxed_in": "r²SCAN", "starting_structure": "a guess, made by putting other elements into a known structure and scaling its cell"}, "ground_state": {"method": "r²SCAN", "program": "our DFT code", "energy_above_hull_meV_per_atom": 35, "magnetic_order": "antiferromagnetic"}, "notes_on_the_results": {"notes": ["The remaining notes are on the crystal's structure and ground state.", "Without a U, the gap in r²SCAN of a compound with moments on an open d shell can be several times too narrow."]}, "run_times": {"this_property": ["Our DFT code, r²SCAN single point with Bader charges (34 atoms, 144 k-points, spin-polarised): 27 s on 16 vCPUs (Intel Xeon)."]}}